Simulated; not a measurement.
{"material": "Pm-3m NbRh₃(111) on P6₃/mmc MoTe₂(0001)", "family": "metals on semiconductors and insulators", "design": {"substrate": "MoTe2", "film": "NbRh3", "fit": 1}, "method": "One abrupt interface between two stoichiometric slabs in vacuum, at 0 K, with the film strained to the substrate. Indices are on the axes of each space group's standard setting. Each crystal was relaxed beforehand in r²SCAN+rVV10 in VASP. The learned potential PET-MAD ranked its faces and endings, and with D3 chose the arrangement, and but for magnetic metals and some other magnets set the film's thinning and inner displacements and each slab's far face, which DFT holds as they are. r²SCAN+rVV10 in our DFT code (PAW, 480 eV, dipole correction) relaxed up to 6 Å on each side of the interface, and the same atoms of each slab alone, for up to three pairs of endings. The values are those of the pair with the highest work of separation less the cost of its two cuts, which is the potential's less what the bare slabs gain in DFT. Band edges are those of the unstrained bulk crystals in HSE06, plus any spin–orbit shift from r²SCAN in VASP, lined up by the atoms' potentials in each slab's middle, and followed to the interface along any field there.", "check_against_measurements": {"summary": "The barriers were compared with published measurements on 249 pairs, whatever face was measured and with a pair's two barriers related by its measured gap, and were 0.45 eV off for electrons and 0.53 for holes (root mean square), with the largest misses on wide gaps. Their differences between two substrates under one metal beat predicting none, though for electrons only narrowly without the gaps of over 5 eV, but those between two metals on one substrate didn't: they were 0.44 eV off against 0.38, though 70% of those measured at 0.2 eV or more had the right sign. The works were compared with those of 62 pairs, mostly from liquid drops on ceramics or glass and then raised by 28% (the median by which the solid metals' calculated surface energies exceed their liquids' measured surface tensions), and were 0.76 J/m² too high on average, most of all on nitrides, SiC and diamond, and their differences were worse than predicting none (1.04 against 0.54 J/m²). The dipole is unchecked. Where two metals' barriers were calculated to differ by 0.65 eV or more, the measured difference was typically a third of that, so a ranking of metals is the calculation's, and may not hold in real contacts. The 25 electron barriers that were calculated at 0.6 eV or less, with 1.5 eV or more for holes, were 0.5 eV too low on average. About a fifth of the library was added after this comparison: most of its magnets, ordered alloys and semimetals, every crystal of over 24 atoms, and those with Pr, Nd or a noble gas. Eleven electron barriers with those metals, seven of them Cr's, were then 0.77 eV off, or 0.43 without Cr on BN, which was 2.2 eV too low. Three more were stopped unfinished.", "properties": {"electron barrier": {"bar": "missed, with an error in a change of substrate of 0.63 eV, against a bar of 0.40 and 1.31 for predicting no change", "least_change_taken_as_resolved": "0.65 eV"}, "hole barrier": {"bar": "missed, with an error in a change of substrate of 0.80 eV, against a bar of 0.40 and 1.71 for predicting no change", "least_change_taken_as_resolved": "0.8 eV"}}, "failed": {"a barrier's change between two metals on one substrate": "an error of 0.44 eV, against a bar of 0.40 and 0.38 for predicting no change", "work of separation": "an error in a change of 1.04 J/m², against a bar of 0.45 and 0.54 for predicting no change"}}, "known_limit": "Against measurements of liquid metals on crystals with a gap, this method's works of separation did worse than predicting no change. They are those of ideal, clean faces, and can be many times the measured ones, above all on diamond, SiC and nitrides.", "warnings": ["Nothing tests how far the two crystals would react in time, or whether this interface could be grown. Other faces, endings or oxygen contents can give very different values."], "substrate": {"formula": "MoTe2", "space_group": "P6_3/mmc", "lattice_lengths_A": [3.546, 3.546, 14.239], "face": "(0001)", "cells_in_the_ending": 1, "outer_planes_before_relaxing": "Te, Mo at 1.8 Å", "on_the_relaxed_bare_face": "each element's outermost atom lies at a depth of 0.0 Å for Te and 1.8 Å for Mo", "hse06_gap_eV": 1.21, "r2scan_rvv10_gap_without_spin_orbit_coupling_eV": 0.9, "spin_orbit_coupling_included": true, "bare_ionisation_energy_eV": 5.14, "bare_electron_affinity_eV": 3.93}, "film": {"formula": "NbRh3", "space_group": "Pm-3m", "lattice_lengths_A": [3.86, 3.86, 3.86], "face": "(111)", "cells_in_the_ending": 1, "outer_planes_before_relaxing": "NbRh₃, NbRh₃ at 2.2 Å", "on_the_relaxed_bare_face": "each element's outermost atom lies at a depth of 0.0 Å for Rh and 0.1 Å for Nb", "note": "The lattice lengths are the unstrained crystal's, and the bare levels the strained film's.", "bare_work_function_eV": 5.1}, "fit": "3 cells of NbRh₃(111) on 7 of MoTe₂(0001), with [11-2] along [5-4-10], in 76.2 Å² and 156 atoms; the film is strained by −0.8% and −0.8% in the plane and +0.7% along its normal", "values": {"electron_barrier_eV": 0.43, "hole_barrier_eV": 0.78, "work_of_separation_J_per_m2": 1.65, "shortest_distance_across_A": 2.58, "interface_dipole_eV": 0.74}, "standard_errors": {}, "definitions": {"electron_barrier_eV": "The substrate's conduction edge less the Fermi level.", "hole_barrier_eV": "The Fermi level less the substrate's valence edge.", "work_of_separation_J_per_m2": "The energy to part the interface into two relaxed slabs, with the film still strained.", "shortest_distance_across_A": "The shortest distance between an atom of the substrate and one of the film.", "interface_dipole_eV": "How far joining raises the film's levels against the substrate's, from where a common vacuum level puts them."}, "search": ["the learned potential PET-MAD, with D3's dispersion, relaxed 32 placings, and has a work of separation of 1.89 J/m² for this one", "MoTe₂ ends, before relaxing and in one cell of its face, in Te, Mo at 1.8 Å", "NbRh₃ ends, before relaxing and in one cell of its face, in NbRh₃, NbRh₃ at 2.2 Å"], "other_endings": [], "bonding": "shortest distance across 2.58 Å (Rh–Te, the film's atom first); contacts within 1.17 times their covalent radii and 0.7 Å of both atoms' shortest: Rh–Te 14.4 per nm² at 2.58–3.27 Å, Nb–Te 3.9 per nm² at 2.90 Å", "structure": {"cell_A": [[-1.773, 9.212, 0.0], [-7.092, -6.142, 0.0], [0.0, 0.0, 51.84]], "symbols": "Te Mo Te Te Mo Te Te Mo Te Te Mo Te Te Mo Te Te Mo Te Te Mo Te Te Mo Te Te Mo Te Te Mo Te Te Mo Te Te Mo Te Te Mo Te Te Mo Te Te Mo Te Te Mo Te Te Mo Te Te Mo Te Te Mo Te Te Mo Te Te Mo Te Te Mo Te Te Mo Te Te Mo Te Te Mo Te Te Mo Te Te Mo Te Te Mo Te Nb Rh Rh Rh Nb Rh Rh Rh Nb Rh Rh Rh Nb Rh Rh Rh Nb Rh Rh Rh Nb Rh Rh Rh Nb Rh Rh Rh Nb Rh Rh Rh Nb Rh Rh Rh Nb Rh Rh Rh Nb Rh Rh Rh Nb Rh Rh Rh Nb Rh Rh Rh Nb Rh Rh Rh Nb Rh Rh Rh Nb Rh Rh Rh Nb Rh Rh Rh Nb Rh Rh Rh", "substrate_atoms": 84, "positions_from_the_learned_potential_A": [[-3.55, -2.05, 6.69], [-5.33, -1.02, 8.48], [-3.55, -2.05, 10.28], [-5.32, -1.02, 13.75], [-3.55, -2.05, 15.55], [-5.32, -1.02, 17.34], [-3.55, -2.05, 20.87], [-5.32, -1.02, 22.67], [-3.55, -2.05, 24.46], [-5.35, -1.02, 27.96], [-3.56, -2.04, 29.71], [-5.34, -1.02, 31.57], [-5.32, 1.02, 6.69], [-7.1, 2.05, 8.48], [-5.32, 1.02, 10.28], [-7.09, 2.05, 13.75], [-5.32, 1.02, 15.55], [-7.09, 2.05, 17.34], [-5.32, 1.02, 20.87], [-7.09, 2.05, 22.67], [-5.32, 1.02, 24.46], [-7.06, 2.08, 27.96], [-5.32, 1.02, 29.76], [-7.06, 2.07, 31.57], [-1.78, 1.02, 6.69], [-3.55, 2.05, 8.48], [-1.78, 1.02, 10.28], [-3.55, 2.05, 13.75], [-1.77, 1.02, 15.55], [-3.55, 2.05, 17.34], [-1.77, 1.02, 20.87], [-3.55, 2.05, 22.67], [-1.77, 1.02, 24.46], [-3.52, 2.01, 27.97], [-1.72, 1.03, 29.77], [-3.53, 2.02, 31.57], [-3.55, 4.09, 6.69], [-5.33, 5.12, 8.48], [-3.55, 4.09, 10.28], [-5.32, 5.12, 13.75], [-3.55, 4.09, 15.55], [-5.32, 5.12, 17.34], [-3.55, 4.09, 20.87], [-5.32, 5.12, 22.67], [-3.55, 4.09, 24.46], [-5.33, 5.11, 27.94], [-3.53, 4.08, 29.71], [-5.28, 5.13, 31.48], [-7.1, 4.09, 6.69], [-7.1, -4.09, 8.48], [-7.1, 4.09, 10.28], [-7.09, -4.09, 13.75], [-7.09, 4.09, 15.55], [-7.09, -4.09, 17.34], [-7.09, 4.09, 20.87], [-7.09, -4.09, 22.67], [-7.09, 4.09, 24.46], [-7.09, -4.09, 27.96], [-7.12, 4.13, 29.77], [-7.09, -4.09, 31.71], [-7.1, -2.05, 6.69], [-1.78, 5.12, 8.48], [-7.1, -2.05, 10.28], [-1.77, 5.12, 13.75], [-7.09, -2.05, 15.55], [-1.77, 5.12, 17.34], [-7.09, -2.05, 20.87], [-1.77, 5.12, 22.67], [-7.09, -2.05, 24.46], [-1.75, 5.11, 27.94], [-7.1, -2.09, 29.77], [-1.79, 5.14, 31.49], [-1.78, 7.17, 6.69], [-1.78, -1.02, 8.48], [-1.78, 7.16, 10.28], [-1.77, -1.02, 13.75], [-1.77, 7.17, 15.55], [-1.77, -1.02, 17.34], [-1.77, 7.17, 20.87], [-1.77, -1.02, 22.67], [-1.77, 7.17, 24.46], [-1.77, -1.01, 27.94], [-1.76, 7.18, 29.71], [-1.77, -1.05, 31.49], [-2.37, 0.01, 45.05], [-5.93, -3.07, 45.15], [-1.47, 2.57, 45.15], [-6.82, -5.6, 45.14], [-7.11, -4.08, 43.03], [-3.56, -1.01, 42.92], [-0.89, -0.5, 42.93], [-2.67, 1.55, 42.93], [-2.96, 3.08, 40.7], [-1.19, 1.04, 40.7], [-3.85, 0.52, 40.7], [-7.4, -2.55, 40.7], [-2.37, 0.02, 38.55], [-5.92, -3.06, 38.48], [-1.49, 2.57, 38.48], [-6.8, -5.61, 38.48], [-7.1, -4.08, 36.14], [-3.54, -1.0, 36.25], [-0.91, -0.49, 36.27], [-2.66, 1.55, 36.25], [-2.98, 3.11, 34.2], [-1.18, 1.05, 34.0], [-5.63, -4.59, 34.01], [-7.39, -2.56, 34.01], [-5.92, 4.11, 45.05], [-2.38, 7.16, 45.15], [-3.24, -2.55, 45.15], [-3.27, 4.64, 45.14], [-3.56, 6.16, 43.03], [-7.11, 3.08, 42.92], [-4.44, 3.59, 42.93], [-4.44, -3.57, 42.93], [-4.74, -2.03, 40.7], [-4.74, 5.13, 40.7], [-5.62, -4.59, 40.7], [-2.08, -1.52, 40.7], [-5.92, 4.11, 38.55], [-2.37, 7.17, 38.47], [-3.26, -2.54, 38.48], [-3.26, 4.62, 38.47], [-3.56, 6.15, 36.14], [-7.1, 3.09, 36.25], [-4.45, 3.6, 36.25], [-4.44, -3.59, 36.27], [-4.7, -2.03, 34.2], [-4.77, 5.12, 34.01], [-2.05, 5.61, 34.01], [-2.06, -1.48, 34.01], [-7.69, -1.01, 45.05], [-4.16, 2.04, 45.15], [-6.79, 1.55, 45.15], [-5.04, -0.48, 45.14], [-5.33, 1.04, 43.03], [-1.79, 4.11, 42.92], [-6.21, -1.53, 42.93], [-7.99, 0.53, 42.93], [-8.28, 2.06, 40.7], [-6.51, 0.01, 40.7], [-2.08, 5.64, 40.7], [-5.62, 2.57, 40.7], [-7.69, -1.01, 38.55], [-4.15, 2.06, 38.47], [-6.8, 1.55, 38.48], [-5.03, -0.5, 38.47], [-5.33, 1.04, 36.14], [-1.77, 4.11, 36.27], [-6.22, -1.53, 36.25], [-7.98, 0.51, 36.25], [-8.3, 2.03, 34.2], [-6.5, -0.01, 34.02], [-3.83, 0.54, 34.01], [-5.64, 2.57, 34.01]], "relaxed_positions_A": [[-3.55, -2.05, 6.69], [-5.33, -1.02, 8.48], [-3.55, -2.05, 10.28], [-5.32, -1.02, 13.75], [-3.55, -2.05, 15.55], [-5.32, -1.02, 17.34], [-3.55, -2.05, 20.87], [-5.32, -1.02, 22.67], [-3.55, -2.05, 24.46], [-5.36, -1.02, 27.94], [-3.58, -2.02, 29.71], [-5.36, -0.99, 31.56], [-5.32, 1.02, 6.69], [-7.1, 2.05, 8.48], [-5.32, 1.02, 10.28], [-7.09, 2.05, 13.75], [-5.32, 1.02, 15.55], [-7.09, 2.05, 17.34], [-5.32, 1.02, 20.87], [-7.09, 2.05, 22.67], [-5.32, 1.02, 24.46], [-7.07, 2.08, 27.94], [-5.33, 1.02, 29.74], [-7.06, 2.06, 31.55], [-1.78, 1.02, 6.69], [-3.55, 2.05, 8.48], [-1.78, 1.02, 10.28], [-3.55, 2.05, 13.75], [-1.77, 1.02, 15.55], [-3.55, 2.05, 17.34], [-1.77, 1.02, 20.87], [-3.55, 2.05, 22.67], [-1.77, 1.02, 24.46], [-3.54, 2.01, 27.94], [-1.74, 1.04, 29.77], [-3.56, 2.0, 31.56], [-3.55, 4.09, 6.69], [-5.33, 5.12, 8.48], [-3.55, 4.09, 10.28], [-5.32, 5.12, 13.75], [-3.55, 4.09, 15.55], [-5.32, 5.12, 17.34], [-3.55, 4.09, 20.87], [-5.32, 5.12, 22.67], [-3.55, 4.09, 24.46], [-5.33, 5.12, 27.95], [-3.55, 4.06, 29.71], [-5.29, 5.13, 31.49], [-7.1, 4.09, 6.69], [-7.1, -4.09, 8.48], [-7.1, 4.09, 10.28], [-7.09, -4.09, 13.75], [-7.09, 4.09, 15.55], [-7.09, -4.09, 17.34], [-7.09, 4.09, 20.87], [-7.09, -4.09, 22.67], [-7.09, 4.09, 24.46], [-7.1, -4.09, 27.95], [-7.13, 4.12, 29.76], [-7.09, -4.09, 31.69], [-7.1, -2.05, 6.69], [-1.78, 5.12, 8.48], [-7.1, -2.05, 10.28], [-1.77, 5.12, 13.75], [-7.09, -2.05, 15.55], [-1.77, 5.12, 17.34], [-7.09, -2.05, 20.87], [-1.77, 5.12, 22.67], [-7.09, -2.05, 24.46], [-1.77, 5.11, 27.95], [-7.1, -2.09, 29.76], [-1.81, 5.14, 31.49], [-1.78, 7.17, 6.69], [-1.78, -1.02, 8.48], [-1.78, 7.16, 10.28], [-1.77, -1.02, 13.75], [-1.77, 7.17, 15.55], [-1.77, -1.02, 17.34], [-1.77, 7.17, 20.87], [-1.77, -1.02, 22.67], [-1.77, 7.17, 24.46], [-1.77, -1.01, 27.95], [-1.74, 7.17, 29.71], [-1.78, -1.06, 31.49], [-2.36, 0.01, 45.07], [-5.92, -3.07, 45.16], [-1.46, 2.57, 45.16], [-6.81, -5.6, 45.16], [-7.1, -4.08, 43.05], [-3.55, -1.01, 42.94], [-0.89, -0.5, 42.94], [-2.66, 1.55, 42.94], [-2.96, 3.08, 40.72], [-1.18, 1.04, 40.72], [-3.84, 0.53, 40.72], [-7.39, -2.55, 40.72], [-2.37, 0.01, 38.55], [-5.92, -3.06, 38.5], [-1.48, 2.57, 38.49], [-6.8, -5.61, 38.5], [-7.09, -4.08, 36.15], [-3.54, -1.0, 36.26], [-0.89, -0.49, 36.29], [-2.66, 1.55, 36.25], [-2.98, 3.09, 34.18], [-1.15, 1.04, 34.03], [-5.63, -4.57, 34.03], [-7.4, -2.57, 34.03], [-5.91, 4.11, 45.07], [-2.38, 7.16, 45.16], [-3.24, -2.54, 45.16], [-3.26, 4.64, 45.16], [-3.55, 6.16, 43.05], [-7.1, 3.08, 42.94], [-4.43, 3.59, 42.94], [-4.44, -3.57, 42.94], [-4.73, -2.03, 40.72], [-4.73, 5.13, 40.72], [-5.62, -4.59, 40.72], [-2.07, -1.52, 40.72], [-5.92, 4.11, 38.55], [-2.37, 7.18, 38.48], [-3.25, -2.54, 38.49], [-3.26, 4.62, 38.49], [-3.55, 6.16, 36.17], [-7.09, 3.08, 36.25], [-4.44, 3.59, 36.26], [-4.44, -3.57, 36.29], [-4.71, -2.02, 34.19], [-4.78, 5.14, 34.02], [-2.05, 5.59, 34.02], [-2.03, -1.49, 34.02], [-7.68, -1.01, 45.07], [-4.15, 2.05, 45.16], [-6.78, 1.55, 45.16], [-5.04, -0.48, 45.16], [-5.33, 1.04, 43.05], [-1.78, 4.11, 42.94], [-6.21, -1.52, 42.94], [-7.98, 0.53, 42.94], [-8.28, 2.06, 40.72], [-6.5, 0.01, 40.72], [-2.07, 5.64, 40.72], [-5.62, 2.57, 40.72], [-7.68, -1.02, 38.55], [-4.15, 2.06, 38.49], [-6.8, 1.55, 38.49], [-5.03, -0.49, 38.49], [-5.32, 1.04, 36.14], [-1.77, 4.1, 36.29], [-6.21, -1.52, 36.26], [-7.97, 0.51, 36.26], [-8.28, 2.03, 34.18], [-6.5, -0.01, 34.02], [-3.82, 0.53, 34.03], [-5.63, 2.59, 34.02]], "largest_force_eV_per_A": 0.012}, "run_times": ["structure search with the learned potential PET-MAD and D3 (156 atoms): 137 s on 16 vCPUs (Intel Xeon).", "r²SCAN+rVV10 potentials and edges of a bulk crystal in our DFT code (6 atoms): 4 s on 16 vCPUs (AMD EPYC).", "HSE06 band edges of a bulk crystal in our DFT code (6 atoms): 31 s on 16 vCPUs (Intel Xeon).", "r²SCAN+rVV10 relaxation of a slab in our DFT code, 3 runs (72 to 156 atoms): 56 to 860 s each on 16 vCPUs (Intel Xeon).", "r²SCAN+rVV10 single point of a slab in our DFT code (156 atoms): 468 s on 60 vCPUs (Intel Xeon).", "r²SCAN+rVV10 single point of a slab in our DFT code, 2 runs (72 to 84 atoms): 64 to 138 s each on 16 vCPUs (AMD EPYC, Intel Xeon)."]}